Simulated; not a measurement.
{"property": "energy of slip along a plane", "host": "ZnSe", "host_structure": "zinc-blende", "slip": "slip by 1/6[1 1 -2] on (1 1 1), in the glide set", "condition": "+3% of normal strain", "series": ["The slip by 1/6[1 1 -2] on (1 1 1), in the glide set in zinc-blende ZnSe, by normal strain"], "definition": "It's the generalised stacking-fault energy: the excess over the perfect crystal, for each unit of area, as the crystal above a plane slips on that below. Its highest value is the unstable fault energy, and isn't a dislocation's Peierls barrier. On the straight path the atoms and the cell relax only along the normal. No atom relaxes along the vector, and the plane keeps its smallest cell, so a lower route may exist. The strain lies along the normal, with the plane's lattice held. Every functional's energy is at r²SCAN's constant normal stress, and counts the work done against that, which is most of the strain's effect, so their agreement on it says little.", "method": "r²SCAN, with plane waves and PAW, in a leaning periodic cell of 14 atoms with no vacuum, and one slip plane in its 24 Å. The learned potential PET-MAD mapped 99 shifts, up to 0.8 Å to either side of the straight path, in the unstrained neutral crystal. It found no route over 4% lower, and r²SCAN's top fell by under 2% when it was shaken and freed sideways. The plane waves faded out smoothly about a cutoff of 450 eV, with Gaussian smearing of 0.05 eV, and energies are taken to zero width. It was relaxed on 7×7×1 (generalised) k-points, and its energy is on 12×12×1 (generalised). The DFT code's search for lower electronic states ran on each final structure, and included magnetic ones. HSE06, PBEsol and LDA repeated the highest points and the end as single points on r²SCAN's structures, at 300, 300 and 300 eV. The structures were scaled by 0.994 for PBEsol and 0.983 for LDA, which brings the pure host to that functional's own volume. HSE06 took the coarser mesh, and its energies add r²SCAN's change from that to the finer one. There is no spin–orbit coupling, and no vibration or temperature. Neighbours are listed out to 2.99 Å, or to 1.22 times the nearest one's distance if that is more.", "known_errors": "The energy of slip hasn't been checked against measurements. Cells half as long again moved six curves' tops by 0.3% on average. A search on a wider grid, with about four times the points, found no lower unbroken path for any of 20 curves drawn at random. The effect of strain or of carriers hasn't been checked against measurements.", "geometry_r2SCAN": {"vector_in_the_printed_cells_ang": [2.003, 1.157, 0.0], "its_length_ang": 2.313, "gap_between_the_atomic_planes_ang": 0.871}, "straight_path": {"highest_energy_mJ_per_m2": {"r2SCAN": 626, "HSE06": 621, "PBEsol": 657, "LDA": 726}, "agreement": "The methods agree on the sign. They span 105, or 16% of their mean size.", "its_share_of_the_vector": 0.5, "steepest_slope_r2SCAN_GPa": 9.08, "curve_r2SCAN": {"share_of_the_vector": [0.1, 0.2, 0.3, 0.4, 0.5, 0.6, 0.7, 0.8, 0.9, 1.0], "energy_mJ_per_m2": [114, 318, 490, 592, 626, 594, 494, 325, 124, 12.2], "restoring_stress_GPa": [8.19, 8.64, 5.97, 2.91, 0.04, -2.82, -5.86, -8.5, -8.06, 0.0], "expansion_along_the_normal_ang": [0.05, 0.12, 0.19, 0.23, 0.24, 0.23, 0.19, 0.13, 0.06, 0.02], "gap_on_the_mesh_eV": [2.02, 1.75, 1.52, 1.39, 1.35, 1.39, 1.52, 1.75, 2.02, 2.16], "shortest_distance_across_the_plane_ang": ["Se–Zn 2.39", "Se–Zn 2.35", "Se–Zn 2.34", "Se–Zn 2.33", "Se–Zn 2.33", "Se–Zn 2.33", "Se–Zn 2.34", "Se–Zn 2.35", "Se–Zn 2.39", "Se–Zn 2.47"]}, "at_the_highest_point_r2SCAN": {"on_the_coarser_mesh_mJ_per_m2": 629, "nearest_inequivalent_atoms": [{"element": "Se", "height_ang": -3.94, "neighbours_ang": "3 Zn at 2.474, 1 Zn at 2.485", "bader_charge_e": -0.84}, {"element": "Zn", "height_ang": -3.07, "neighbours_ang": "4 Se at 2.474", "bader_charge_e": 0.86}, {"element": "Se", "height_ang": -0.59, "neighbours_ang": "2 Zn at 2.327, 1 Zn at 2.475", "bader_charge_e": -0.85}, {"element": "Zn", "height_ang": 0.59, "neighbours_ang": "2 Se at 2.327, 1 Se at 2.458", "bader_charge_e": 0.83}, {"element": "Se", "height_ang": 3.05, "neighbours_ang": "1 Zn at 2.458, 3 Zn at 2.476", "bader_charge_e": -0.84}, {"element": "Zn", "height_ang": 3.93, "neighbours_ang": "3 Se at 2.476, 1 Se at 2.486", "bader_charge_e": 0.84}], "cell_ang": [[4.007, 0.0, 0.0], [2.003, 3.47, 0.0], [-1.002, 1.735, 23.834]], "atoms_ang": ["Zn 2.003 1.157 0.357", "Se 2.003 1.157 2.842", "Zn 4.007 2.313 3.725", "Se 4.007 2.313 6.210", "Zn 2.003 3.470 7.087", "Se 2.003 3.470 9.562", "Zn 3.005 1.735 10.746", "Se 3.005 1.735 13.205", "Zn 1.002 2.892 14.086", "Se 1.002 2.892 16.572", "Zn 3.005 4.048 17.455", "Se 3.005 4.048 19.940", "Zn 3.005 1.735 20.823", "Se 3.005 1.735 23.308"]}}, "energy_at_the_straight_path's_end_mJ_per_m2": {"r2SCAN": 12.2, "HSE06": 7.3, "PBEsol": 13.3, "LDA": 16.1}, "perfect_crystal_r2SCAN": {"space_group": "F-43m (216)", "unstrained_cell_to_which_the_indices_refer": {"a_ang": 5.667, "b_ang": 5.667, "c_ang": 5.667, "alpha": 90.0, "beta": 90.0, "gamma": 90.0}, "bulk_modulus_at_fixed_shape_and_sites_GPa": 65, "unstrained_gap_eV": 1.88, "stress_xx_yy_zz_GPa_tension_positive": [1.0, 1.0, 3.4], "atoms": [{"element": "Zn", "neighbours_ang": "3 Se at 2.472, 1 Se at 2.499", "bader_charge_e": 0.84}, {"element": "Se", "neighbours_ang": "3 Zn at 2.472, 1 Zn at 2.499", "bader_charge_e": -0.84}]}, "run_times": ["r²SCAN relaxation of the perfect crystal, in the DFT code (2 atoms): 9 s on 8 vCPUs (AMD EPYC).", "a search of paths of slip on the learned potential PET-MAD (8 atoms): 20 s on 16 vCPUs (AMD EPYC).", "r²SCAN single points of the perfect crystal, in the DFT code (14 atoms): 101 s on 8 vCPUs (Intel Xeon).", "r²SCAN relaxations and single points along a slip, in the DFT code, 2 runs (14 atoms): 113 to 801 s each on 16 vCPUs (AMD EPYC 9755, Intel Xeon 6975P-C).", "HSE06 single points on r²SCAN's structures, in the DFT code (14 atoms): 167 s on 16 vCPUs (AMD EPYC).", "PBEsol search for the perfect crystal's volume, in the DFT code (2 atoms): 4 s on 8 vCPUs (AMD EPYC).", "PBEsol single points on r²SCAN's structures, in the DFT code (14 atoms): 65 s on 16 vCPUs (Intel Xeon 6975P-C).", "LDA search for the perfect crystal's volume, in the DFT code (2 atoms): 4 s on 8 vCPUs (AMD EPYC).", "LDA single points on r²SCAN's structures, in the DFT code (14 atoms): 43 s on 16 vCPUs (AMD EPYC)."]}